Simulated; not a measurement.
{"material": "TiCu", "structure_type": "space group P4/nmm", "space_group": "P4/nmm (129)", "method": "Plane-wave PAW DFT, on a perfect, fully ordered crystal. r²SCAN, PBEsol and RPBE each relaxed it at 0 K within its space group, and searched its primitive cell for a lower electronic or magnetic state. Each keeps its own lattice. The main method is r²SCAN, whose lattice and moments any further method takes, with no such search. Spin–orbit coupling is left out unless it's named. The values are thermal means at 295 K over the interpolated bands' Fermi surface, of both spins. ρλ is the resistivity times the mean free path if every state has the same path, and at equal specularity and reflection a lower one usually means that walls and grain boundaries cost less. Its mean is that of the mean conductivity. The ballistic conductance is per area of the named plane. Sheets are counted in the double-zone scheme where the space group sticks bands together. A separate HSE06 run did search for a lower state, and the doubts give its result. These values have no lab check of their own.", "conventional_cell_by_method": {"r²SCAN": {"a_A": 3.0995, "c_A": 5.8723}, "PBEsol": {"a_A": 3.077, "c_A": 5.8389}, "RPBE": {"a_A": 3.1539, "c_A": 5.9845}}, "primitive_cell_in_r²SCAN": {"vectors_A": [[3.0995, 0.0, 0.0], [0.0, 3.0995, 0.0], [0.0, 0.0, 5.8723]], "fractional_sites": [["Ti", 0.5, 0.0, 0.1459], ["Ti", 0.0, 0.5, 0.8541], ["Cu", 0.5, 0.0, 0.6091], ["Cu", 0.0, 0.5, 0.3909]]}, "by_method": {"r²SCAN": {"rho_lambda_1e-16_ohm_m2": {"along a": 9.8, "along c": 16.0, "mean": 11.3}, "ballistic_conductance_1e15_S_m2": {"(001)": 0.507, "(100)": 0.73, "(110)": 0.7, "(101)": 0.704, "(111)": 0.688, "mean over all planes": 0.667}, "area_of_both_spins_per_A2": 27.2, "mean_speed_1e5_m_s": 4.27, "states_per_eV_and_atom": 0.591}, "PBEsol": {"rho_lambda_1e-16_ohm_m2": {"along a": 9.46, "along c": 13.9, "mean": 10.6}, "ballistic_conductance_1e15_S_m2": {"(001)": 0.573, "(100)": 0.766, "(110)": 0.733, "(101)": 0.741, "(111)": 0.728, "mean over all planes": 0.709}, "area_of_both_spins_per_A2": 28.9, "mean_speed_1e5_m_s": 4.24, "states_per_eV_and_atom": 0.61}, "RPBE": {"rho_lambda_1e-16_ohm_m2": {"along a": 10.2, "along c": 15.3, "mean": 11.4}, "ballistic_conductance_1e15_S_m2": {"(001)": 0.519, "(100)": 0.713, "(110)": 0.679, "(101)": 0.688, "(111)": 0.672, "mean over all planes": 0.655}, "area_of_both_spins_per_A2": 26.7, "mean_speed_1e5_m_s": 3.97, "states_per_eV_and_atom": 0.651}, "r²SCAN with spin–orbit coupling": {"rho_lambda_1e-16_ohm_m2": {"along a": 9.8, "along c": 16.0, "mean": 11.3}, "ballistic_conductance_1e15_S_m2": {"(001)": 0.506, "(100)": 0.73, "(110)": 0.701, "(101)": 0.704, "(111)": 0.688, "mean over all planes": 0.666}, "area_of_both_spins_per_A2": 27.2, "mean_speed_1e5_m_s": 4.27, "states_per_eV_and_atom": 0.592}, "LAK": {"rho_lambda_1e-16_ohm_m2": {"along a": 10.1, "along c": 19.8, "mean": 12.0}, "ballistic_conductance_1e15_S_m2": {"(001)": 0.434, "(100)": 0.703, "(110)": 0.671, "(101)": 0.668, "(111)": 0.651, "mean over all planes": 0.623}, "area_of_both_spins_per_A2": 25.4, "mean_speed_1e5_m_s": 4.37, "states_per_eV_and_atom": 0.552}, "TASK": {"rho_lambda_1e-16_ohm_m2": {"along a": 9.97, "along c": 17.8, "mean": 11.7}, "ballistic_conductance_1e15_S_m2": {"(001)": 0.466, "(100)": 0.713, "(110)": 0.683, "(101)": 0.682, "(111)": 0.666, "mean over all planes": 0.642}, "area_of_both_spins_per_A2": 26.2, "mean_speed_1e5_m_s": 4.55, "states_per_eV_and_atom": 0.542}, "HSE06": {"rho_lambda_1e-16_ohm_m2": {"along a": 10.4, "along c": 21.3, "mean": 12.5}, "ballistic_conductance_1e15_S_m2": {"(001)": 0.405, "(100)": 0.683, "(110)": 0.643, "(101)": 0.646, "(111)": 0.624, "mean over all planes": 0.599}, "area_of_both_spins_per_A2": 24.4, "mean_speed_1e5_m_s": 5.36, "states_per_eV_and_atom": 0.423}}, "mean_rho_lambda": {"range_across_methods_as_percent_of_their_mean": 17.0, "over_copper's_in_the_same_functional": {"r²SCAN": 1.71, "PBEsol": 1.62, "RPBE": 1.65, "r²SCAN with spin–orbit coupling": 1.71, "LAK": 1.82, "TASK": 1.78, "HSE06": 1.9}}, "sheets_in_r²SCAN_at_0_K_with_at_least_1_percent_of_the_area": [{"copies": 1, "form": "open", "percent_of_the_area": 100.0, "mean_speed_1e5_m_s": 4.24}], "percent_of_the_projected_states_within_0.1_eV_of_the_Fermi_level_in_r²SCAN": {"Ti s": 3, "Ti p": 9, "Ti d": 63, "Cu s": 4, "Cu p": 15, "Cu d": 6}, "notes_on_the_results": {"doubts": ["In HSE06 the program warned of a possible lower state, with a gap or unpaired spins, though true metals can get that warning too. A search of the primitive cell found none."]}, "run_times": ["r²SCAN relaxation of the crystal, with a search for lower electronic states, in the DFT code (4 atoms): 67 s on 32 vCPUs (AMD EPYC 9755).", "PBEsol relaxation of the crystal, with a search for lower electronic states, in the DFT code (4 atoms): 164 s on 32 vCPUs (Intel Xeon).", "RPBE relaxation of the crystal, with a search for lower electronic states, in the DFT code (4 atoms): 58 s on 32 vCPUs (AMD EPYC 9755).", "r²SCAN Fermi surface, in the DFT code (4 atoms): 14 s on 16 vCPUs (Intel Xeon 6975P-C).", "PBEsol Fermi surface, in the DFT code (4 atoms): 9 s on 16 vCPUs (Intel Xeon 6975P-C).", "RPBE Fermi surface, in the DFT code (4 atoms): 10 s on 16 vCPUs (Intel Xeon).", "r²SCAN with spin–orbit coupling Fermi surface, in the DFT code (4 atoms): 27 s on 16 vCPUs (Intel Xeon 6975P-C).", "LAK Fermi surface, in the DFT code (4 atoms): 26 s on 16 vCPUs (Intel Xeon).", "TASK Fermi surface, in the DFT code (4 atoms): 15 s on 16 vCPUs (Intel Xeon 6975P-C).", "HSE06 Fermi surface, in the DFT code (4 atoms): 39 s on 16 vCPUs (Intel Xeon Platinum 8488C).", "HSE06 Fermi surface after a search for lower electronic states, in the DFT code (4 atoms): 209 s on 16 vCPUs (Intel Xeon Platinum 8488C)."]}